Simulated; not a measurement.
{"material": "P6₃/mmc Ta₂GaC(0001) on Fddd Ag₂SeO₄(001)", "family": "metals on semiconductors and insulators", "design": {"substrate": "Ag2SeO4", "film": "Ta2GaC", "fit": 1}, "method": "One abrupt interface between two stoichiometric slabs in vacuum, at 0 K, with the film strained to the substrate. Indices are on the axes of each space group's standard setting. Each crystal was relaxed beforehand in r²SCAN+rVV10 in VASP. The learned potential PET-MAD ranked its faces and endings, and with D3 chose the arrangement, and but for magnetic metals and some other magnets set the film's thinning and inner displacements and each slab's far face, which DFT holds as they are. r²SCAN+rVV10 in our DFT code (PAW, 480 eV, dipole correction) relaxed up to 6 Å on each side of the interface, and the same atoms of each slab alone, for up to three pairs of endings. The values are those of the pair with the highest work of separation less the cost of its two cuts, which is the potential's less what the bare slabs gain in DFT. Band edges are those of the unstrained bulk crystals in HSE06, plus any spin–orbit shift from r²SCAN in VASP, lined up by the atoms' potentials in each slab's middle, and followed to the interface along any field there.", "check_against_measurements": {"summary": "The barriers were compared with published measurements on 249 pairs, whatever face was measured and with a pair's two barriers related by its measured gap, and were 0.45 eV off for electrons and 0.53 for holes (root mean square), with the largest misses on wide gaps. Their differences between two substrates under one metal beat predicting none, though for electrons only narrowly without the gaps of over 5 eV, but those between two metals on one substrate didn't: they were 0.44 eV off against 0.38, though 70% of those measured at 0.2 eV or more had the right sign. The works were compared with those of 62 pairs, mostly from liquid drops on ceramics or glass and then raised by 28% (the median by which the solid metals' calculated surface energies exceed their liquids' measured surface tensions), and were 0.76 J/m² too high on average, most of all on nitrides, SiC and diamond, and their differences were worse than predicting none (1.04 against 0.54 J/m²). The dipole is unchecked. Where two metals' barriers were calculated to differ by 0.65 eV or more, the measured difference was typically a third of that, so a ranking of metals is the calculation's, and may not hold in real contacts. The 25 electron barriers that were calculated at 0.6 eV or less, with 1.5 eV or more for holes, were 0.5 eV too low on average. About a fifth of the library was added after this comparison: most of its magnets, ordered alloys and semimetals, every crystal of over 24 atoms, and those with Pr, Nd or a noble gas. Eleven electron barriers with those metals, seven of them Cr's, were then 0.77 eV off, or 0.43 without Cr on BN, which was 2.2 eV too low. Three more were stopped unfinished.", "properties": {"electron barrier": {"bar": "missed, with an error in a change of substrate of 0.63 eV, against a bar of 0.40 and 1.31 for predicting no change", "least_change_taken_as_resolved": "0.65 eV"}, "hole barrier": {"bar": "missed, with an error in a change of substrate of 0.80 eV, against a bar of 0.40 and 1.71 for predicting no change", "least_change_taken_as_resolved": "0.8 eV"}}, "failed": {"a barrier's change between two metals on one substrate": "an error of 0.44 eV, against a bar of 0.40 and 0.38 for predicting no change", "work of separation": "an error in a change of 1.04 J/m², against a bar of 0.45 and 0.54 for predicting no change"}}, "known_limit": "Against measurements of liquid metals on crystals with a gap, this method's works of separation did worse than predicting no change. They are those of ideal, clean faces, and can be many times the measured ones, above all on diamond, SiC and nitrides. Our DFT code often warns that a k-mesh, which is shifted off Γ, lacks the crystal's symmetry. For 107 bulk crystals with that warning, the HSE06 gaps were within 0.1 eV of VASP's. Its effect on the slabs is untested.", "warnings": ["Nothing tests how far the two crystals would react in time, or whether this interface could be grown. Other faces, endings or oxygen contents can give very different values."], "caution": "Some of these results are doubtful; see the notes after them.", "substrate": {"formula": "Ag2SeO4", "space_group": "Fddd", "lattice_lengths_A": [5.957, 10.39, 12.924], "face": "(001)", "cells_in_the_ending": 1, "outer_planes_before_relaxing": "O₂, Ag₂Se at 1.0 Å, O₂ at 1.9 Å", "on_the_relaxed_bare_face": "each element's outermost atom lies at a depth of 0.0 Å for O, 0.9 Å for Se and 1.0 Å for Ag", "hse06_gap_eV": 2.03, "r2scan_rvv10_gap_without_spin_orbit_coupling_eV": 0.72, "spin_orbit_coupling_included": true, "bare_ionisation_energy_eV": 7.26, "bare_electron_affinity_eV": 5.22}, "film": {"formula": "Ta2GaC", "space_group": "P6_3/mmc", "lattice_lengths_A": [3.097, 3.097, 13.534], "face": "(0001)", "cells_in_the_ending": 1, "outer_planes_before_relaxing": "Ta, C at 1.2 Å, Ta at 2.5 Å", "on_the_relaxed_bare_face": "each element's outermost atom lies at a depth of 0.0 Å for Ta, 1.2 Å for C and 4.7 Å for Ga", "note": "The lattice lengths are the unstrained crystal's, and the bare levels the strained film's.", "bare_work_function_eV": 5.22}, "fit": "4 cells of Ta₂GaC(0001) on 1 of Ag₂SeO₄(001), with [2-1-10] along [100], in 30.9 Å² and 81 atoms; the film is strained by −3.1% and −3.8% in the plane and +3.0% along its normal", "values": {"electron_barrier_eV": 0.29, "hole_barrier_eV": 1.74, "work_of_separation_J_per_m2": 5.49, "shortest_distance_across_A": 2.03, "interface_dipole_eV": -0.3}, "standard_errors": {"electron_barrier_eV": 0.2, "hole_barrier_eV": 0.2, "interface_dipole_eV": 0.2}, "definitions": {"electron_barrier_eV": "The substrate's conduction edge less the Fermi level.", "hole_barrier_eV": "The Fermi level less the substrate's valence edge.", "work_of_separation_J_per_m2": "The energy to part the interface into two relaxed slabs, with the film still strained.", "shortest_distance_across_A": "The shortest distance between an atom of the substrate and one of the film.", "interface_dipole_eV": "How far joining raises the film's levels against the substrate's, from where a common vacuum level puts them.", "standard_errors": "Rough allowances for tied endings, a field in a slab, charge in r²SCAN's bands or a semimetal's gap on the k-mesh. They aren't statistical, and leave out the method's own error."}, "search": ["the learned potential PET-MAD, with D3's dispersion, relaxed 32 placings of 2 pairs of endings, and has a work of separation of 5.78 J/m² for this one", "Ag₂SeO₄ ends, before relaxing and in one cell of its face, in O₂, Ag₂Se at 1.0 Å, O₂ at 1.9 Å", "Ta₂GaC ends, before relaxing and in one cell of its face, in Ta, C at 1.2 Å, Ta at 2.5 Å"], "other_endings": [], "bonding": "shortest distance across 2.03 Å (Ta–O, the film's atom first); contacts within 1.17 times their covalent radii and 0.7 Å of both atoms' shortest: Ta–O 19.4 per nm² at 2.03–2.09 Å", "structure": {"cell_A": [[5.957, 0.0, 0.0], [-2.979, 5.195, 0.0], [0.0, 0.0, 50.4]], "symbols": "O O Ag Ag Se O O O O Ag Ag Se O O O O Ag Ag Se O O O O Ag Ag Se O O O O Ag Ag Se O O O O Ag Ag Se O O O O Ag Ag Se O O Ga Ta C Ta Ga Ta C Ta Ga Ta C Ta Ga Ta C Ta Ga Ta C Ta Ga Ta C Ta Ga Ta C Ta Ga Ta C Ta", "substrate_atoms": 49, "positions_from_the_learned_potential_A": [[2.04, 4.18, 7.65], [0.94, 1.03, 7.65], [0.07, 3.35, 8.64], [2.9, 1.87, 8.65], [-0.0, 0.01, 8.55], [4.98, 0.99, 9.49], [-2.0, 4.22, 9.49], [2.43, 1.61, 10.98], [0.54, 3.59, 10.98], [-1.54, 4.46, 11.84], [4.52, 0.74, 11.84], [1.49, 2.6, 11.91], [2.43, 3.59, 12.86], [0.55, 1.6, 12.86], [-0.94, 4.2, 14.18], [3.91, 0.99, 14.18], [2.98, 3.3, 15.13], [0.0, 1.89, 15.13], [2.98, 0.0, 15.13], [2.04, 0.99, 16.09], [0.94, 4.2, 16.09], [-0.55, 1.6, 17.41], [3.53, 3.59, 17.41], [1.49, 4.49, 18.36], [1.49, 0.7, 18.36], [-1.49, 2.6, 18.36], [-0.55, 3.59, 19.32], [3.53, 1.6, 19.32], [2.04, 4.2, 20.64], [0.94, 0.99, 20.64], [-0.0, 3.3, 21.59], [2.98, 1.89, 21.59], [0.0, 0.0, 21.59], [5.02, 0.99, 22.55], [-2.04, 4.2, 22.55], [2.43, 1.6, 23.87], [0.55, 3.59, 23.87], [-1.57, 4.43, 24.68], [4.32, 0.79, 25.01], [1.43, 2.54, 24.83], [2.35, 3.45, 25.87], [0.48, 1.45, 25.62], [-0.82, 2.97, 27.48], [3.29, 0.2, 27.22], [2.05, 4.41, 28.55], [3.62, 1.9, 28.74], [-1.19, 4.56, 27.12], [0.59, 1.84, 29.87], [-0.88, 4.46, 29.9], [3.6, 1.85, 42.75], [2.11, 0.99, 40.55], [2.11, 2.72, 39.26], [3.59, 1.85, 37.96], [2.1, 0.98, 35.76], [3.6, 1.86, 33.56], [2.1, 2.72, 32.3], [2.13, 1.01, 30.98], [0.62, 1.85, 42.75], [5.09, 0.99, 40.55], [-0.87, 2.72, 39.26], [0.62, 1.85, 37.96], [5.08, 0.98, 35.76], [0.62, 1.86, 33.57], [-0.86, 2.73, 32.25], [5.1, 0.99, 31.01], [2.11, 4.45, 42.75], [0.62, 3.59, 40.55], [3.6, 0.12, 39.26], [2.11, 4.45, 37.96], [0.62, 3.57, 35.76], [2.1, 4.45, 33.56], [3.59, 0.12, 32.3], [0.64, 3.6, 30.97], [-0.87, 4.45, 42.75], [3.6, 3.59, 40.55], [0.62, 0.12, 39.26], [-0.87, 4.45, 37.96], [3.59, 3.57, 35.76], [-0.87, 4.45, 33.57], [0.63, 0.13, 32.27], [3.59, 3.6, 30.99]], "relaxed_positions_A": [[2.04, 4.18, 7.65], [0.94, 1.03, 7.65], [0.07, 3.35, 8.64], [2.9, 1.87, 8.65], [-0.0, 0.01, 8.55], [4.98, 0.99, 9.49], [-2.0, 4.22, 9.49], [2.43, 1.61, 10.98], [0.54, 3.59, 10.98], [-1.54, 4.46, 11.84], [4.52, 0.74, 11.84], [1.49, 2.6, 11.91], [2.43, 3.59, 12.86], [0.55, 1.6, 12.86], [-0.94, 4.2, 14.18], [3.91, 0.99, 14.18], [2.98, 3.3, 15.13], [0.0, 1.89, 15.13], [2.98, 0.0, 15.13], [2.04, 0.99, 16.09], [0.94, 4.2, 16.09], [-0.55, 1.6, 17.41], [3.53, 3.59, 17.41], [1.49, 4.49, 18.36], [1.49, 0.7, 18.36], [-1.49, 2.6, 18.36], [-0.55, 3.59, 19.32], [3.53, 1.6, 19.32], [2.04, 4.2, 20.64], [0.94, 0.99, 20.64], [0.0, 3.3, 21.59], [2.98, 1.89, 21.59], [0.0, 0.0, 21.59], [5.02, 0.99, 22.55], [-2.04, 4.2, 22.55], [2.43, 1.6, 23.87], [0.55, 3.59, 23.87], [-1.6, 4.37, 24.71], [4.3, 0.71, 25.0], [1.41, 2.52, 24.82], [2.31, 3.4, 25.9], [0.43, 1.44, 25.58], [-0.8, 2.99, 27.52], [3.33, 0.22, 27.2], [1.96, 4.39, 28.59], [3.59, 1.91, 28.74], [-1.18, 4.58, 27.15], [0.56, 1.84, 29.89], [-0.9, 4.48, 29.9], [3.58, 1.86, 42.77], [2.1, 1.0, 40.56], [2.1, 2.73, 39.28], [3.58, 1.86, 37.97], [2.09, 0.99, 35.77], [3.58, 1.86, 33.54], [2.09, 2.73, 32.3], [2.11, 1.02, 31.0], [0.61, 1.86, 42.77], [5.08, 1.0, 40.56], [-0.88, 2.73, 39.28], [0.6, 1.86, 37.97], [5.07, 0.99, 35.77], [0.6, 1.87, 33.54], [-0.89, 2.73, 32.25], [5.08, 0.98, 31.03], [2.09, 4.46, 42.77], [0.61, 3.6, 40.56], [3.59, 0.13, 39.28], [2.09, 4.46, 37.97], [0.6, 3.58, 35.77], [2.09, 4.46, 33.55], [3.57, 0.12, 32.3], [0.63, 3.61, 30.99], [-0.88, 4.46, 42.77], [3.59, 3.6, 40.56], [0.61, 0.13, 39.28], [-0.88, 4.46, 37.97], [3.58, 3.58, 35.77], [-0.89, 4.45, 33.54], [0.61, 0.14, 32.28], [3.56, 3.62, 31.01]], "largest_force_eV_per_A": 0.041}, "notes_on_the_results": {"warnings": ["The Fermi level has reached r²SCAN's own conduction band, whose carriers hold it back, so the barriers are less sure. The edges are read just behind the relaxed atoms.", "The joined cell has rearranged, moving an atom of Ag in Ag₂SeO₄ by 2.5 Å, and another search could end elsewhere.", "The crystals have begun to react or mix, and the values include that. These atoms have lost at least half of their shortest bonds to their own crystal, and are bonded to the other: 2 Ag of Ag₂SeO₄ (from O to Ta) and 2 O of Ag₂SeO₄ (from Se to Ta)."]}, "run_times": ["structure search with the learned potential PET-MAD and D3 (81 atoms): 233 s on 16 vCPUs (AMD EPYC).", "r²SCAN+rVV10 potentials and edges of a bulk crystal in our DFT code (14 atoms): 7 s on 16 vCPUs (AMD EPYC).", "HSE06 band edges of a bulk crystal in our DFT code (14 atoms): 20 s on 16 vCPUs (AMD EPYC).", "r²SCAN+rVV10 relaxation of a slab in our DFT code, 3 runs (32 to 81 atoms): 51 to 707 s each on 16 vCPUs (AMD EPYC, Intel Xeon).", "r²SCAN+rVV10 single point of a slab in our DFT code, 3 runs (32 to 81 atoms): 43 to 265 s each on 16 vCPUs (Intel Xeon)."]}